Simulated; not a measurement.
{"property": "nucleation of a metal on a surface: a small cluster, flat against heaped", "metal": "Pt", "atoms": 4, "substrate": "Ta(110)", "series": ["Pt clusters on Ta(110), by the number of atoms", "Clusters of 4 atoms on Ta(110), by the metal", "Clusters of 4 Pt atoms, by the substrate"], "slab": "The slab was cut from the bulk crystal, and its lowest 48 atoms are held. Its cell has 96 atoms.", "method": "Plane-wave PAW DFT, with a dipole correction, a 3×3 k-mesh and 0.15 eV of Gaussian smearing, from which the energies are extrapolated to none. r²SCAN+rVV10 (cutoff 570 eV) chose the structures. RPBE (420 eV) and PBEsol (420 eV) relaxed those again wherever they give a value, with no wider search. Each of these has its own lattice constant. In the DFT code each final energy had a search for lower electronic states with collinear spins, which doesn't try every magnetic order. There is no spin–orbit, zero-point or thermal term, and no vibrations were calculated. The free atom is in each method's lowest state, which needn't be the real atom's.", "search": "The learned potentials PET-MAD-S v1.6.0 and PET-OMat-S v1.0.0 (with D3) relaxed 200 random, grown and altered starts, and any that split or came within 4.3 Å of its periodic image was dropped. r²SCAN+rVV10 at 450 eV on a 2×2 k-mesh shifted off Γ began to relax 12 of their low structures, and went on with 5, of which 2 had the full settings. A potential also chose some of the relaxations' steps, but every structure here ends on DFT's own forces (at most 0.06 eV/Å, or 0.08 in the other relaxed methods).", "definitions": "A cluster is heaped if an atom sits on top of others, or stands over 1.2 Å above one and clearly further from the slab, so an upright one counts. Any other is called flat, and can be tilted, puckered or even three-dimensional. Either may be a saddle. One under which a bond of the slab has parted counts apart, as reacted. Reactions, alloying and defects weren't searched for. But for their difference, the energies are of the lower of flat and heaped, and a positive binding is a gain.", "known_errors": "This method missed our own marks against measurements. In r²SCAN+rVV10, dimers' binding on metals had a median error of 47% (0.09 eV; always guessing the measured median gives 34%), too strong in 6 of 14, with the right sign in 10 of 11 changes over 0.1 eV. Lone atoms' binding, nearly all on metals, had a median error of 26% (0.53 eV; always guessing the measured median gives 15%), too strong in 21 of 26, with the right sign in 48 of 62 changes over 0.1 eV. Whether the flat cluster of six is the lower gave the observed wetting in 50 of 59 pairs, and wrongly said 'wets' in 9 and 'does not wet' in 0, while guessing that metals alone are wetted gets 50. No nitride, silica or passivated face was among these. A search of twice the effort from another seed, on 25 random pairs of this sort, ended over 0.1 eV lower for 8 of 129 structures and as much higher for 1 (by at most 1.2 eV, or 11% of that one's binding against free atoms). It found 6 forms that the first hadn't, and missed 3. With a denser mesh (and a metal one layer thicker) or a wider sheet, the binding per atom of 12 clusters of four against free atoms moved by at most 0.09 eV (2%). Heaped less flat moved by at most 0.11 eV (10% of its mean size), but for one case whose new search missed the lowest heap, by 2.0 eV.", "doubts": ["Some of these results are doubtful; see the notes after them."], "energies_eV": {"binding per atom, against lone adatoms": {"r²SCAN+rVV10": -0.03, "RPBE": -0.09, "PBEsol": 0.01}, "binding of the last atom, against a lone adatom": {"r²SCAN+rVV10": 0.03, "RPBE": -0.06, "PBEsol": 0.1}, "energy per atom over the bulk metal": {"r²SCAN+rVV10": -1.43, "RPBE": -1.6, "PBEsol": -1.26}, "binding per atom, against free atoms": {"r²SCAN+rVV10": 7.54, "RPBE": 6.43, "PBEsol": 7.67}, "binding against two clusters, of 2 and 2 atoms": {"r²SCAN+rVV10": 0.13, "RPBE": 0.01, "PBEsol": 0.21}}, "agreement_on_the_sign": {"binding per atom, against lone adatoms": "too close to tell, as a value is within 0.04 eV of zero"}, "forms_not_found": {"heaped": "Of the heaped structures that r²SCAN+rVV10 followed, 1 became flat and 1 fell apart."}, "structures_in_r²SCAN+rVV10": {"surface_cell_ang": [[11.41, -8.07], [7.61, 10.76]], "flat": {"shape": "a line", "raised_atoms": 0, "distances_between_neighbours_ang": [2.8, 2.85, 2.85], "each_atom's_nearest_in_the_slab_ang": ["Ta 2.54, Ta 2.54, Ta 2.87, Ta 2.92", "Ta 2.56, Ta 2.58, Ta 2.93", "Ta 2.56, Ta 2.58, Ta 2.92", "Ta 2.54, Ta 2.54, Ta 2.86, Ta 2.92"], "heights_over_the_clean_slab's_highest_atom_but_H_ang": [1.87, 1.93, 1.93, 1.87], "largest_move_of_a_slab_atom_but_H_ang": 0.16, "bader_charge_e": -3.7, "atoms'_Hirshfeld_moments_muB": [0.0, 0.0, 0.0, 0.0], "moment_of_the_cell_muB": 0.0, "work_function_eV": 4.73, "binding_within_the_cluster_lifted_off_and_frozen_eV": 5.91, "binding_of_that_frozen_cluster_to_the_slab_eV": 24.27, "distance_to_its_periodic_image_ang": 8.7, "atoms_from_its_middle_ang": ["Pt -4.25 -0.06 -0.03", "Pt -1.40 -0.01 0.03", "Pt 1.40 0.01 0.03", "Pt 4.25 0.06 -0.03"], "nearest_slab_atoms_ang": ["Ta -5.32 -1.43 -1.88", "Ta 5.33 1.43 -1.88", "Ta 3.25 -1.42 -1.84", "Ta -3.24 1.42 -1.84", "Ta 0.37 -1.42 -1.83", "Ta -0.36 1.42 -1.83", "Ta -2.48 -1.41 -1.84", "Ta 2.49 1.41 -1.85", "Ta -6.12 1.31 -1.80", "Ta 6.12 -1.32 -1.80"]}}, "lone_adatom": {"binding_against_the_free_atom_eV": {"r²SCAN+rVV10": 7.58, "RPBE": 6.52, "PBEsol": 7.66}, "in_r²SCAN+rVV10": {"each_atom's_nearest_in_the_slab_ang": ["Ta 2.53, Ta 2.53, Ta 2.88, Ta 2.89"], "heights_over_the_clean_slab's_highest_atom_but_H_ang": [1.84], "largest_move_of_a_slab_atom_but_H_ang": 0.1, "bader_charge_e": -1.06, "atoms'_Hirshfeld_moments_muB": [0.0], "moment_of_the_cell_muB": 0.0, "work_function_eV": 4.88}}, "free_atom's_unpaired_electrons": {"r²SCAN+rVV10": 2.0, "RPBE": 2.0, "PBEsol": 2.0}, "bulk_metal_cohesive_energy_eV": {"r²SCAN+rVV10": 6.11, "RPBE": 4.83, "PBEsol": 6.41}, "clean_slab_in_r²SCAN+rVV10": {"work_function_eV": 4.99}, "other_runs": "Those of the lone adatom, the clean slab and the other references are in this pair's record of two atoms, and each smaller cluster's in its own.", "notes_on_the_results": {"doubts": ["The program questioned the state or energy of the free atom in PBEsol (fractionally_occupied_shell)."]}, "run_times": ["search for a cluster's structures on the learned potential PET-MAD-S v1.6.0 (100 atoms): 348 s on 8 vCPUs (AMD EPYC).", "search for a cluster's structures on the learned potential PET-OMat-S v1.0.0 (100 atoms): 288 s on 8 vCPUs (AMD EPYC).", "r²SCAN+rVV10 points of a first look at a cluster (first steps chosen on PET-MAD-S v1.6.0, corrected to them), in the DFT code, 6 runs (100 atoms): 366 to 570 s each on 8 vCPUs (AMD EPYC, Intel Xeon).", "r²SCAN+rVV10 points of a first look at a cluster (first steps chosen on PET-OMat-S v1.0.0, corrected to them), in the DFT code, 6 runs (100 atoms): 348 to 637 s each on 8 vCPUs (AMD EPYC, Intel Xeon).", "r²SCAN+rVV10 points that relax a cluster (first steps chosen on PET-MAD-S v1.6.0, corrected to them), in the DFT code, 2 runs (100 atoms): 636 to 1,003 s each on 8 vCPUs (AMD EPYC, Intel Xeon).", "r²SCAN+rVV10 points that relax a cluster (first steps chosen on PET-OMat-S v1.0.0, corrected to them), in the DFT code, 2 runs (100 atoms): 873 to 6,194 s each on 8 vCPUs (Intel Xeon).", "relaxation of a cluster on the slab, with no result as it ran out of memory: 564 s on 8 vCPUs (Intel Xeon).", "r²SCAN+rVV10 points that relax a cluster (first steps chosen on PET-MAD-S v1.6.0, corrected to them), in the DFT code (100 atoms): 548 s on 16 vCPUs (Intel Xeon).", "r²SCAN+rVV10 points that relax a cluster, with the search for lower states (first steps chosen on PET-MAD-S v1.6.0, corrected to them), in the DFT code, 2 runs (100 atoms): 1,895 to 2,540 s each on 32 vCPUs (AMD EPYC).", "r²SCAN+rVV10 points that relax a cluster, with the search for lower states, in the DFT code (100 atoms): 1,570 s on 32 vCPUs (AMD EPYC).", "RPBE points that relax a cluster, with the search for lower states (first steps chosen on PET-MAD-S v1.6.0, corrected to them), in the DFT code (100 atoms): 1,231 s on 32 vCPUs (AMD EPYC 9755).", "PBEsol points that relax a cluster, with the search for lower states (first steps chosen on PET-MAD-S v1.6.0, corrected to them), in the DFT code (100 atoms): 1,188 s on 32 vCPUs (Intel Xeon).", "r²SCAN+rVV10 single points of a cluster lifted off its slab, with the search for lower states, in the DFT code (4 atoms): 1,259 s on 8 vCPUs (AMD EPYC)."]}